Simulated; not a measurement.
{"property": "nucleation of a metal on a surface: a small cluster, flat against heaped", "metal": "Rh", "atoms": 4, "substrate": "bare RuAl(110)", "series": ["Rh clusters on bare RuAl(110), by the number of atoms", "Clusters of 4 atoms on bare RuAl(110), by the metal", "Clusters of 4 Rh atoms, by the substrate"], "slab": "The slab was cut from the bulk crystal, with 4 atomic layers. The lowest 2 are held at the bulk's places. Its cell has 64 atoms. In r²SCAN+rVV10 this slab is slightly lower with weak magnetic moments, which may be an artefact of the functional.", "method": "Plane-wave PAW DFT, with a dipole correction, a 3×3 k-mesh and 0.15 eV of Gaussian smearing, from which the energies are extrapolated to none. PBEsol (cutoff 420 eV) chose the structures. r²SCAN+rVV10 (450 eV) and RPBE (420 eV) relaxed those again wherever they give a value, with no wider search. All are on r²SCAN+rVV10's lattice. In the DFT code each final energy had a search for lower electronic states with collinear spins, which doesn't try every magnetic order. There is no spin–orbit, zero-point or thermal term, and no vibrations were calculated. The free atom is in each method's lowest state, which needn't be the real atom's.", "search": "The learned potentials PET-MAD-S v1.6.0 and PET-OMat-S v1.0.0 (with D3) and a third one relaxed 450 random, grown and altered starts, and any that split or came within 4.3 Å of its periodic image was dropped. PBEsol at 420 eV on a 2×2 k-mesh shifted off Γ began to relax 18 of their low structures, and went on with 7, of which 3 had the full settings. A potential also chose some of the relaxations' steps, but every structure here ends on DFT's own forces (at most 0.06 eV/Å, or 0.08 in the other relaxed methods). In r²SCAN+rVV10 the lone adatom is a lower one, at another site or spin than the one that is printed, from a separate search for its diffusion in the same cell. The clusters had no such search, so that is left out of the agreement on the binding's sign.", "definitions": "A cluster is heaped if an atom sits on top of others, or stands over 1.2 Å above one and clearly further from the slab, so an upright one counts. Any other is called flat, and can be tilted, puckered or even three-dimensional. Either may be a saddle. One under which a bond of the slab has parted counts apart, as reacted. Reactions, alloying and defects weren't searched for. But for their difference, the energies are of the lower of flat and heaped, and a positive binding is a gain.", "known_errors": "This method missed our own marks against measurements. In r²SCAN+rVV10, dimers' binding on metals had a median error of 47% (0.09 eV; always guessing the measured median gives 34%), too strong in 6 of 14, with the right sign in 10 of 11 changes over 0.1 eV. Lone atoms' binding, nearly all on metals, had a median error of 26% (0.53 eV; always guessing the measured median gives 15%), too strong in 21 of 26, with the right sign in 48 of 62 changes over 0.1 eV. Whether the flat cluster of six is the lower gave the observed wetting in 50 of 59 pairs, and wrongly said 'wets' in 9 and 'does not wet' in 0, while guessing that metals alone are wetted gets 50. No nitride, silica or passivated face was among these. A search of twice the effort from another seed, on 25 random pairs of this sort, ended over 0.1 eV lower for 8 of 129 structures and as much higher for 1 (by at most 1.2 eV, or 11% of that one's binding against free atoms). It found 6 forms that the first hadn't, and missed 3. With a denser mesh (and a metal one layer thicker) or a wider sheet, the binding per atom of 12 clusters of four against free atoms moved by at most 0.09 eV (2%). Heaped less flat moved by at most 0.11 eV (10% of its mean size), but for one case whose new search missed the lowest heap, by 2.0 eV.", "doubts": ["Some of these results are doubtful; see the notes after them."], "energies_eV": {"heaped less flat, for the whole cluster (positive if flat is lower)": {"PBEsol": 1.44, "r²SCAN+rVV10": 1.6, "RPBE": 1.29}, "binding per atom, against lone adatoms": {"PBEsol": 0.3, "r²SCAN+rVV10": 0.23, "RPBE": 0.24}, "binding of the last atom, against a lone adatom": {"PBEsol": 0.11, "r²SCAN+rVV10": 0.15, "RPBE": 0.1}, "energy per atom over the bulk metal": {"PBEsol": 0.66, "r²SCAN+rVV10": 0.61, "RPBE": 0.42}, "binding per atom, against free atoms": {"PBEsol": 6.01, "r²SCAN+rVV10": 5.18, "RPBE": 4.57}, "binding against two clusters, of 2 and 2 atoms": {"PBEsol": 0.5, "r²SCAN+rVV10": 0.55, "RPBE": 0.38}}, "agreement_on_the_sign": {"heaped less flat, for the whole cluster (positive if flat is lower)": "all 3 methods agree", "binding per atom, against lone adatoms": "all 2 methods agree"}, "structures_in_PBEsol": {"surface_cell_ang": [[11.91, 0.0], [-5.95, 8.42]], "flat": {"shape": "planar", "raised_atoms": 0, "distances_between_neighbours_ang": [2.58, 2.58, 2.59, 2.59, 3.13], "each_atom's_nearest_in_the_slab_ang": ["Ru 2.44, Ru 2.50", "Al 2.41, Al 2.41, Ru 2.64, Ru 2.75", "Ru 2.44, Ru 2.51, Al 2.81", "Al 2.41, Al 2.41, Ru 2.64, Ru 2.75"], "heights_over_the_clean_slab's_highest_atom_but_H_ang": [1.91, 1.77, 1.9, 1.77], "largest_move_of_a_slab_atom_but_H_ang": 0.18, "bader_charge_e": -2.08, "atoms'_Hirshfeld_moments_muB": [0.0, 0.0, 0.0, 0.0], "moment_of_the_cell_muB": 0.0, "work_function_eV": 4.61, "binding_within_the_cluster_lifted_off_and_frozen_eV": 10.55, "binding_of_that_frozen_cluster_to_the_slab_eV": 13.5, "distance_to_its_periodic_image_ang": 7.4, "atoms_from_its_middle_ang": ["Rh 1.56 0.00 0.07", "Rh 0.00 2.05 -0.07", "Rh -1.57 0.00 0.06", "Rh 0.00 -2.05 -0.07"], "nearest_slab_atoms_ang": ["Al -1.62 2.06 -1.85", "Al -1.62 -2.06 -1.85", "Al 1.62 -2.07 -1.84", "Al 1.62 2.07 -1.84", "Ru 3.13 0.00 -1.80", "Ru -3.14 0.00 -1.80", "Ru 0.01 0.00 -1.89", "Ru 0.00 4.09 -1.75", "Ru 0.00 -4.09 -1.75"]}, "heaped": {"shape": "three-dimensional", "raised_atoms": 1, "distances_between_neighbours_ang": [2.44, 2.44, 2.53, 2.53, 2.57], "each_atom's_nearest_in_the_slab_ang": ["Ru 2.37, Ru 2.52, Al 2.54", "Al 3.47", "Ru 2.37, Ru 2.52, Al 2.55", "Al 2.43, Al 2.45, Ru 2.71, Ru 2.71"], "heights_over_the_clean_slab's_highest_atom_but_H_ang": [1.84, 3.49, 1.84, 1.8], "largest_move_of_a_slab_atom_but_H_ang": 0.17, "bader_charge_e": -1.49, "atoms'_Hirshfeld_moments_muB": [0.0, 0.0, 0.0, 0.0], "moment_of_the_cell_muB": 0.0, "work_function_eV": 4.36, "binding_within_the_cluster_lifted_off_and_frozen_eV": 11.76, "binding_of_that_frozen_cluster_to_the_slab_eV": 10.84, "distance_to_its_periodic_image_ang": 7.7, "atoms_from_its_middle_ang": ["Rh -0.41 1.78 -0.40", "Rh -0.55 0.00 1.25", "Rh -0.41 -1.78 -0.40", "Rh 1.38 0.00 -0.44"], "nearest_slab_atoms_ang": ["Ru -1.81 -2.18 -2.27", "Ru -1.81 2.18 -2.27", "Al 2.94 0.00 -2.30", "Al -0.31 0.00 -2.21", "Ru 1.35 -2.07 -2.19", "Ru 1.35 2.07 -2.19", "Al -0.15 4.19 -2.14", "Al -0.15 -4.19 -2.14"]}}, "lone_adatom": {"binding_against_the_free_atom_eV": {"PBEsol": 5.72, "r²SCAN+rVV10": 4.95, "RPBE": 4.33}, "in_PBEsol": {"each_atom's_nearest_in_the_slab_ang": ["Ru 2.39, Ru 2.39, Al 2.62, Al 2.62"], "heights_over_the_clean_slab's_highest_atom_but_H_ang": [1.69], "largest_move_of_a_slab_atom_but_H_ang": 0.16, "bader_charge_e": -0.72, "atoms'_Hirshfeld_moments_muB": [0.0], "moment_of_the_cell_muB": 0.0, "work_function_eV": 4.55}}, "free_atom's_unpaired_electrons": {"PBEsol": 3.0, "r²SCAN+rVV10": 3.0, "RPBE": 3.0}, "bulk_metal_cohesive_energy_eV": {"PBEsol": 6.68, "r²SCAN+rVV10": 5.79, "RPBE": 4.99}, "clean_slab_in_PBEsol": {"work_function_eV": 4.78}, "other_runs": "Those of the lone adatom, the clean slab and the other references are in this pair's record of two atoms, and each smaller cluster's in its own.", "notes_on_the_results": {"doubts": ["With 4 Rh a learned potential gave a lower structure that came too near its periodic image, such as an endless chain, so a larger cell may hold a lower and longer shape.", "The program questioned the state or energy of the clean slab in r²SCAN+rVV10 (lower_energy_magnetic_state).", "The clean slab is magnetic in r²SCAN+rVV10, which may be an artefact, and the energies there include whatever of that magnetism the metal quenches."]}, "run_times": ["relaxations with a learned potential, and not DFT, 5 runs (68 atoms): 1 to 13 s each on one shared H100.", "search for a cluster's structures on the learned potential PET-MAD-S v1.6.0 (68 atoms): 198 s on 8 vCPUs (Intel Xeon).", "search for a cluster's structures on the learned potential PET-OMat-S v1.0.0 (68 atoms): 212 s on 8 vCPUs (Intel Xeon).", "PBEsol points of a first look at a cluster, in the DFT code, 5 runs (68 atoms): 99 to 172 s each on 8 vCPUs (AMD EPYC, Intel Xeon).", "PBEsol points of a first look at a cluster (first steps chosen on PET-OMat-S v1.0.0, corrected to them), in the DFT code, 7 runs (68 atoms): 81 to 215 s each on 8 vCPUs (AMD EPYC, Intel Xeon).", "PBEsol points of a first look at a cluster (first steps chosen on PET-MAD-S v1.6.0, corrected to them), in the DFT code, 6 runs (68 atoms): 107 to 183 s each on 8 vCPUs (AMD EPYC, Intel Xeon).", "PBEsol points that relax a cluster (first steps chosen on PET-MAD-S v1.6.0, corrected to them), in the DFT code, 2 runs (68 atoms): 40 to 50 s each on 8 vCPUs (Intel Xeon).", "PBEsol points that relax a cluster, with the search for lower states (first steps chosen on PET-OMat-S v1.0.0, corrected to them), in the DFT code (68 atoms): 192 s on 16 vCPUs (AMD EPYC).", "PBEsol points that relax a cluster, with the search for lower states (first steps chosen on PET-MAD-S v1.6.0, corrected to them), in the DFT code (68 atoms): 408 s on 16 vCPUs (Intel Xeon).", "PBEsol points that relax a cluster, with the search for lower states, in the DFT code (68 atoms): 234 s on 16 vCPUs (Intel Xeon).", "r²SCAN+rVV10 points that relax a cluster, with the search for lower states (first steps chosen on PET-OMat-S v1.0.0, corrected to them), in the DFT code (68 atoms): 526 s on 16 vCPUs (AMD EPYC).", "RPBE points that relax a cluster, with the search for lower states (first steps chosen on PET-OMat-S v1.0.0, corrected to them), in the DFT code (68 atoms): 508 s on 16 vCPUs (Intel Xeon).", "PBEsol single points of a cluster lifted off its slab, with the search for lower states, in the DFT code, 2 runs (4 atoms): 31 to 36 s each on 8 vCPUs (AMD EPYC).", "r²SCAN+rVV10 points that relax a cluster, with the search for lower states, in the DFT code (68 atoms): 2,903 s on 16 vCPUs (Intel Xeon).", "RPBE points that relax a cluster, with the search for lower states, in the DFT code (68 atoms): 628 s on 16 vCPUs (Intel Xeon)."]}